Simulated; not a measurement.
{"formula": "PtSiAs", "space_group": "Pbca", "property": "orbital make-up of the electronic states", "method": {"name": "r²SCAN, with Löwdin's projections of the states", "program": "our DFT code", "known_error": "In our tests on 61 crystals, our DFT code and VASP agreed within 0.05 eV on a centre and 1 point on a share nine times in ten, but another choice of orbitals often changes a share by 10 to 60% of itself, and typically moves a centre by 0.1 eV, or by 0.3 for an early metal's d and 0.7 for a metal's p."}, "notes": ["Our DFT code projects the states on free atoms' orbitals, made orthogonal by Löwdin's method, and our own script averages over energy, so counts and shares are approximate.", "A shell's centre is the mean energy of the middle 80% of its filled states, over all its element's atoms, and its marks are the means around their 10% and 90% points. Its count includes its share of the bonds, so a formally empty shell has one too.", "Energies are from the valence-band top, and states are counted down to −12 eV, or −17 for Si 3p, As 4s and As 4p. A shell may have gaps between its marks, so its centre is a mean and needn't be a level. Weight in a distant band can pull a mark far out, and the centre too.", "The shares of the highest filled and the lowest empty state are means over any states that are degenerate with them. Those within 0.3 eV can differ, since a flatter band nearby can outweigh that state.", "The rest of the states lies in shells that aren't named, such as most elements' outer s, or in no orbital, as between the atoms. Most metals' empty p shells aren't projected on, so their neighbours' counts and shares take in part of that weight.", "These states are calculated without spin–orbit coupling, which would split Pt 5d."], "caution": "The crystal's structure or ground state is in some doubt; see the notes after the results.", "values": {"filled_shells": {"Pt 5d": {"electrons_per_atom": 8.8, "centre_eV": -4.47, "lower_mark_eV": -6.7, "upper_mark_eV": -2.6}, "Si 3p": {"electrons_per_atom": 2.6, "centre_eV": -4.1, "lower_mark_eV": null, "upper_mark_eV": -0.9}, "As 4s": {"electrons_per_atom": 1.7, "centre_eV": -11.07, "lower_mark_eV": -12.9, "upper_mark_eV": -4.8}, "As 4p": {"electrons_per_atom": 3.5, "centre_eV": -3.53, "lower_mark_eV": -7.4, "upper_mark_eV": -0.9}}, "shares_within_0.3_eV_of_the_valence_band_top_percent": {"As 4p": 47, "Si 3p": 34, "Pt 5d": 8, "As 4s": 1, "the rest": 10}, "shares_within_0.3_eV_of_the_conduction_band_bottom_percent": {"As 4p": 33, "Pt 5d": 26, "Si 3p": 22, "As 4s": 7, "the rest": 13}, "shares_of_the_highest_filled_state_percent": {"Si 3p": 45, "As 4p": 32, "Pt 5d": 8, "the rest": 14}, "shares_of_the_lowest_empty_state_percent": {"As 4p": 42, "Pt 5d": 25, "Si 3p": 12, "As 4s": 6, "the rest": 15}}, "structure": {"cell": {"a": 6.109, "b": 6.112, "c": 11.066}, "sites": [["Pt", "8c", 0.0036, 0.1191, 0.1123], ["Si", "8c", 0.1359, 0.7475, 0.5787], ["As", "8c", 0.1154, 0.0063, 0.3276]], "relaxed_in": "r²SCAN", "starting_structure": "a guess, made by putting other elements into another crystal's structure, and relaxing or resizing it with learned potentials"}, "ground_state": {"method": "r²SCAN", "program": "our DFT code", "energy_above_hull_meV_per_atom": 0, "magnetic_order": "none"}, "notes_on_the_results": {"notes": ["Part of Si 3p lies far down, among the s bands, which pull its lower mark down to −9.3 eV, so that isn't given as a value.", "The remaining notes are on the crystal's structure and ground state.", "The ground state's band edges weren't searched for again with spin–orbit coupling, so its gap with that may be too wide.", "In r²SCAN, a gap as narrow as this crystal's is often half the real one, or less."]}, "run_times": {"this_property": ["Our DFT code, r²SCAN single point with density of states (24 atoms, 75 k-points, 405-point k-mesh for the density of states): 57 s on 16 vCPUs (Intel Xeon)."]}}